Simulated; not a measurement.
{"series": "Ir in place of Mo at the dislocations of Mo", "what_changes": "the dislocation", "about": "These values are gathered from the members' own records, and the series may have further members that aren't given here. A pair of members is compared in the methods that have both. The methods disagree on it if two put it in opposite orders, each by more than any stated margin, and it's otherwise too close to tell if one is within that margin. Signs are counted likewise. A percentage is null where the mean size is within the margin. Agreement between methods doesn't show that they're right.", "quantities": [{"quantity": "the binding energy at the best place found, in eV (positive for attraction)", "methods_and_checks": ["Plane-wave PAW DFT, on periodic arrays of dislocations 1 to 4 nm apart. PBEsol relaxed the structures, or RPBE those of Fe, Co and Ni, and the other methods are single points. This kind of calculation narrowly missed its check against measurements. r²SCAN gave 9 of 13 bindings within a factor of 1.5 (median error 18%), while H in Al, N in Fe, O in Ta and Ag in Al were 36 to 70% too weak. Differences between like cases had 13 of 16 signs right, but a median error of 53%, where 50% was allowed. That covers only the hosts Al, Fe, Ni, Cu, Ag, Ta and W."], "members": [{"member": "1/2⟨111⟩ edge dislocation", "PBEsol": 1.04, "r²SCAN": 1.12, "RPBE": 1.02}, {"member": "1/2⟨111⟩ screw dislocation", "PBEsol": 0.83, "r²SCAN": 0.78, "RPBE": 0.78}, {"member": "1/2⟨111⟩ 71° mixed dislocation", "PBEsol": 0.86, "r²SCAN": 0.88, "RPBE": 0.83}, {"member": "⟨100⟩ edge dislocation", "PBEsol": 1.41, "r²SCAN": 1.5, "RPBE": 1.37}], "agreement": {"margin": 0.03, "all methods": {"on_each_member's_sign": {"agree": 4, "disagree": 0}, "on_each_pair's_order": {"agree": 5, "disagree": 0, "too_close_to_tell": 1}}, "r²SCAN against PBEsol": {"on_each_member's_sign": {"agree": 4, "disagree": 0}, "on_each_pair's_order": {"agree": 5, "disagree": 0, "too_close_to_tell": 1}, "mean_difference": 0.035, "mean_absolute_difference_as_percent_of_the_mean_size": 5.8, "mean_absolute_difference_in_changes_between_members_as_percent_of_their_mean_size": 25.0}, "RPBE against PBEsol": {"on_each_member's_sign": {"agree": 4, "disagree": 0}, "on_each_pair's_order": {"agree": 5, "disagree": 0, "too_close_to_tell": 1}, "mean_difference": -0.035, "mean_absolute_difference_as_percent_of_the_mean_size": 3.4, "mean_absolute_difference_in_changes_between_members_as_percent_of_their_mean_size": 5.2}}}]}